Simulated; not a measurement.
{"formula": "Gd6RuCl10", "space_group": "P-1", "property": "orbital make-up of the electronic states", "method": {"name": "r²SCAN+rVV10, with Löwdin's projections of the states", "program": "our DFT code", "known_error": "In our tests on 61 crystals, our DFT code and VASP agreed within 0.05 eV on a centre and 1 point on a share nine times in ten, but another choice of orbitals often changes a share by 10 to 60% of itself, and typically moves a centre by 0.1 eV, or by 0.3 for an early metal's d and 0.7 for a metal's p."}, "notes": ["Our DFT code projects the states on free atoms' orbitals, made orthogonal by Löwdin's method, and our own script averages over energy, so counts and shares are approximate.", "A shell's centre is the mean energy of the middle 80% of its filled states, over all its element's atoms, and its marks are the means around their 10% and 90% points. Its count includes its share of the bonds, so a formally empty shell has one too.", "r²SCAN puts Gd's filled 4f states about 3 eV too high, and its empty ones too low.", "Energies are from the valence-band top, and states are counted down to −12 eV, or −17 for Gd 5d and Cl 3p. A shell may have gaps between its marks, so its centre is a mean and needn't be a level. Weight in a distant band can pull a mark far out, and the centre too.", "The shares of the highest filled and the lowest empty state are means over any states that are degenerate with them. Those within 0.3 eV can differ, since a flatter band nearby can outweigh that state.", "The rest of the states lies in shells that aren't named, such as most elements' outer s, or in no orbital, as between the atoms. Most metals' empty p shells aren't projected on, so their neighbours' counts and shares take in part of that weight.", "The d shell of Gd is wide enough to take in part of the neighbours' states, so its weight in the filled states can be too high.", "These states are calculated without spin–orbit coupling, which would split Gd 4f.", "The remaining notes are on the crystal's structure and ground state.", "Without a U, the gap in r²SCAN+rVV10 of a compound with moments on an open d shell can be several times too narrow.", "r²SCAN+rVV10 can choose the wrong magnetic order, or give one to a crystal that really has none."], "caution": "The crystal's structure or ground state is in some doubt; see the notes after the results.", "structure": {"cell": {"a": 7.119, "b": 8.821, "c": 8.771, "alpha": 110.85, "beta": 97.15, "gamma": 107.79}, "sites": [["Gd", "2i", 0.0168, 0.6829, 0.889], ["Gd", "2i", 0.1357, 0.0492, 0.7503], ["Gd", "2i", 0.3899, 0.1577, 0.2052], ["Ru", "1a", 0, 0, 0], ["Cl", "2i", 0.0993, 0.3727, 0.8362], ["Cl", "2i", 0.1852, 0.7276, 0.6297], ["Cl", "2i", 0.2585, 0.0763, 0.4587], ["Cl", "2i", 0.3819, 0.4794, 0.2892], ["Cl", "2i", 0.4447, 0.8238, 0.0756]], "relaxed_in": "r²SCAN+rVV10", "starting_structure": "a guess, made by putting other elements into another crystal's structure, and relaxing or resizing it with learned potentials"}, "values": {"filled_shells": {"Gd 5d": {"electrons_per_atom": 1.7, "centre_eV": -3.75, "lower_mark_eV": -6.9, "upper_mark_eV": -0.5}, "Gd 4f": {"electrons_per_atom": 7.1, "centre_eV": -6.31, "lower_mark_eV": -6.6, "upper_mark_eV": -5.9}, "Ru 4d": {"electrons_per_atom": 7.3, "centre_eV": -2.68, "lower_mark_eV": -3.1, "upper_mark_eV": -2.4}, "Cl 3p": {"electrons_per_atom": 5.4, "centre_eV": -6.03, "lower_mark_eV": -7.0, "upper_mark_eV": -5.0}}, "shares_within_0.3_eV_of_the_valence_band_top_percent": {"Gd 5d": 65, "Gd 4f": 14, "Cl 3p": 5, "the rest": 16}, "shares_within_0.3_eV_of_the_conduction_band_bottom_percent": {"Gd 4f": 76, "Gd 5d": 17, "Cl 3p": 2, "the rest": 6}, "shares_of_the_highest_filled_state_percent": {"Gd 5d": 62, "Gd 4f": 16, "Cl 3p": 5, "the rest": 17}, "shares_of_the_lowest_empty_state_percent": {"Gd 5d": 53, "Gd 4f": 30, "Cl 3p": 3, "the rest": 14}}, "ground_state": {"method": "r²SCAN+rVV10", "program": "our DFT code", "energy_above_hull_meV_per_atom": 0, "magnetic_order": "antiferromagnetic"}, "notes_on_the_results": {"notes": ["The remaining notes are on the crystal's structure and ground state.", "The ground state leaves out spin–orbit coupling, which is strong on Ru, and can change or remove the moments, and with them the order and any gap."]}, "run_times": {"this_property": ["Our DFT code, r²SCAN+rVV10 single point with density of states (34 atoms, 36 k-points, 6×6×6 k-mesh for the density of states, spin-polarised): 12 min on 16 vCPUs (Intel Xeon)."]}}